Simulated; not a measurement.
{"material": "Pm-3m YPd₃(100) on P6₃/m PrBr₃(10-11)", "family": "metals on semiconductors and insulators", "design": {"substrate": "PrBr3", "film": "YPd3", "fit": 1}, "method": "One abrupt interface between two stoichiometric slabs in vacuum, at 0 K, with the film strained to the substrate. Indices are on the axes of each space group's standard setting. Each crystal was relaxed beforehand in r²SCAN+rVV10 in VASP. The learned potential PET-MAD ranked its faces and endings, and with D3 chose the arrangement, and but for magnetic metals and some other magnets set the film's thinning and inner displacements and each slab's far face, which DFT holds as they are. r²SCAN+rVV10 in our DFT code (PAW, 480 eV, dipole correction) relaxed up to 6 Å on each side of the interface, and the same atoms of each slab alone, for up to three pairs of endings. The values are those of the pair with the highest work of separation less the cost of its two cuts, which is the potential's less what the bare slabs gain in DFT. Band edges are those of the unstrained bulk crystals in HSE06, plus any spin–orbit shift from r²SCAN in VASP, lined up by the atoms' potentials in each slab's middle, and followed to the interface along any field there.", "check_against_measurements": {"summary": "The barriers were compared with published measurements on 249 pairs, whatever face was measured and with a pair's two barriers related by its measured gap, and were 0.45 eV off for electrons and 0.53 for holes (root mean square), with the largest misses on wide gaps. Their differences between two substrates under one metal beat predicting none, though for electrons only narrowly without the gaps of over 5 eV, but those between two metals on one substrate didn't: they were 0.44 eV off against 0.38, though 70% of those measured at 0.2 eV or more had the right sign. The works were compared with those of 62 pairs, mostly from liquid drops on ceramics or glass and then raised by 28% (the median by which the solid metals' calculated surface energies exceed their liquids' measured surface tensions), and were 0.76 J/m² too high on average, most of all on nitrides, SiC and diamond, and their differences were worse than predicting none (1.04 against 0.54 J/m²). The dipole is unchecked. Where two metals' barriers were calculated to differ by 0.65 eV or more, the measured difference was typically a third of that, so a ranking of metals is the calculation's, and may not hold in real contacts. The 25 electron barriers that were calculated at 0.6 eV or less, with 1.5 eV or more for holes, were 0.5 eV too low on average. About a fifth of the library was added after this comparison: most of its magnets, ordered alloys and semimetals, every crystal of over 24 atoms, and those with Pr, Nd or a noble gas. Eleven electron barriers with those metals, seven of them Cr's, were then 0.77 eV off, or 0.43 without Cr on BN, which was 2.2 eV too low. Three more were stopped unfinished.", "properties": {"electron barrier": {"bar": "missed, with an error in a change of substrate of 0.63 eV, against a bar of 0.40 and 1.31 for predicting no change", "least_change_taken_as_resolved": "0.65 eV"}, "hole barrier": {"bar": "missed, with an error in a change of substrate of 0.80 eV, against a bar of 0.40 and 1.71 for predicting no change", "least_change_taken_as_resolved": "0.8 eV"}}, "failed": {"a barrier's change between two metals on one substrate": "an error of 0.44 eV, against a bar of 0.40 and 0.38 for predicting no change", "work of separation": "an error in a change of 1.04 J/m², against a bar of 0.45 and 0.54 for predicting no change"}}, "known_limit": "Against measurements of liquid metals on crystals with a gap, this method's works of separation did worse than predicting no change. They are those of ideal, clean faces, and can be many times the measured ones, above all on diamond, SiC and nitrides.", "warnings": ["The 4f electrons of Pr are held in the core, as for a trivalent atom, by pslibrary's PAW files with an added f projector that was set by agreement with VASP.", "In real PrBr₃, 4f levels can lie inside this gap, which may then be narrower by over 1 eV, with a higher valence edge, and neither code has them.", "Nothing tests how far the two crystals would react in time, or whether this interface could be grown. Other faces, endings or oxygen contents can give very different values."], "substrate": {"formula": "PrBr3", "space_group": "P6_3/m", "lattice_lengths_A": [7.934, 7.934, 4.442], "face": "(10-11)", "cells_in_the_ending": 1, "outer_planes_before_relaxing": "Br, Br at 0.4 Å, PrBr at 1.3 Å, PrBr at 2.1 Å", "on_the_relaxed_bare_face": "each element's outermost atom lies at a depth of 0.0 Å for Br and 1.5 Å for Pr", "hse06_gap_eV": 4.31, "r2scan_rvv10_gap_without_spin_orbit_coupling_eV": 3.87, "spin_orbit_coupling_included": true, "bare_ionisation_energy_eV": 7.72, "bare_electron_affinity_eV": 3.41}, "film": {"formula": "YPd3", "space_group": "Pm-3m", "lattice_lengths_A": [4.083, 4.083, 4.083], "face": "(100)", "cells_in_the_ending": 1, "outer_planes_before_relaxing": "Pd₂, YPd at 2.0 Å", "on_the_relaxed_bare_face": "each element's outermost atom lies at a depth of 0.0 Å for Pd and 2.0 Å for Y", "note": "The lattice lengths are the unstrained crystal's, and the bare levels the strained film's.", "bare_work_function_eV": 4.82}, "fit": "4 cells of YPd₃(100) on 1 of PrBr₃(10-11), with [001] along [1-210], in 64.9 Å² and 88 atoms; the film is strained by +0.2% and −2.8% in the plane and +1.4% along its normal", "values": {"electron_barrier_eV": 1.63, "hole_barrier_eV": 2.68, "work_of_separation_J_per_m2": 0.8, "shortest_distance_across_A": 2.58, "interface_dipole_eV": -0.22}, "standard_errors": {"work_of_separation_J_per_m2": 0.05, "electron_barrier_eV": 0.29, "hole_barrier_eV": 0.29, "interface_dipole_eV": 0.24, "shortest_distance_across_A": 0.06}, "definitions": {"electron_barrier_eV": "The substrate's conduction edge less the Fermi level.", "hole_barrier_eV": "The Fermi level less the substrate's valence edge.", "work_of_separation_J_per_m2": "The energy to part the interface into two relaxed slabs, with the film still strained.", "shortest_distance_across_A": "The shortest distance between an atom of the substrate and one of the film.", "interface_dipole_eV": "How far joining raises the film's levels against the substrate's, from where a common vacuum level puts them.", "standard_errors": "Rough allowances for tied endings, a field in a slab, charge in r²SCAN's bands or a semimetal's gap on the k-mesh. They aren't statistical, and leave out the method's own error."}, "search": ["the learned potential PET-MAD, with D3's dispersion, relaxed 32 placings of 2 pairs of endings, and has a work of separation of 0.88 J/m² for this one", "PrBr₃ ends, before relaxing and in one cell of its face, in Br, Br at 0.4 Å, PrBr at 1.3 Å, PrBr at 2.1 Å", "YPd₃ ends, before relaxing and in one cell of its face, in Pd₂, YPd at 2.0 Å", "the potential has no spin, and was given La in place of Pr"], "other_endings": ["in the same DFT with YPd₃ ending in YPd, Pd₂ at 2.0 Å, which ranks 0.10 J/m² behind: electron barrier 1.05 eV, hole barrier 3.26 eV, dipole −0.70 eV and work of separation 0.70 J/m², with a bare work function of 3.75 eV for YPd₃ and Pd–Br nearest across (its joined cell's furthest atom, of Br, moved 0.86 Å)", "another pair of endings ties with the first, in this ranking or in the potential's alone, so its values could have come first"], "bonding": "shortest distance across 2.58 Å (Pd–Br, the film's atom first); contacts within 1.17 times their covalent radii and 0.7 Å of both atoms' shortest: Pd–Br 10.8 per nm² at 2.58–2.71 Å, Pd–Pr 6.2 per nm² at 3.20–3.97 Å", "structure": {"cell_A": [[7.934, 0.0, 0.0], [3.967, 8.182, 0.0], [0.0, 0.0, 44.8]], "symbols": "Br Br Br Pr Pr Br Br Br Br Br Br Pr Pr Br Br Br Br Br Br Pr Pr Br Br Br Br Br Br Pr Pr Br Br Br Br Br Br Pr Pr Br Br Br Y Pd Pd Pd Y Pd Pd Pd Y Pd Pd Pd Y Pd Pd Pd Y Pd Pd Pd Y Pd Pd Pd Y Pd Pd Pd Y Pd Pd Pd Y Pd Pd Pd Y Pd Pd Pd Y Pd Pd Pd Y Pd Pd Pd", "substrate_atoms": 40, "positions_from_the_learned_potential_A": [[2.14, 4.34, 7.26], [0.48, 0.66, 7.37], [6.79, 5.59, 7.96], [3.99, 6.11, 8.79], [7.96, 3.01, 9.24], [4.83, 3.14, 9.48], [6.64, 0.24, 10.3], [9.76, 5.0, 10.75], [2.06, 1.43, 10.97], [5.28, 6.16, 11.52], [7.1, 3.23, 12.25], [3.97, 3.5, 12.44], [7.93, 0.37, 13.09], [4.81, 0.67, 13.28], [10.64, 5.92, 14.03], [1.86, 2.5, 14.47], [6.07, 7.15, 14.83], [5.23, 3.72, 15.26], [7.09, 0.8, 16.01], [3.97, 1.09, 16.2], [3.97, 6.14, 16.82], [8.78, 6.44, 17.01], [2.71, 3.51, 17.76], [1.86, 0.09, 18.2], [6.07, 4.73, 18.56], [5.23, 1.31, 18.99], [11.06, 6.57, 19.74], [7.93, 6.86, 19.93], [3.97, 3.69, 20.55], [8.79, 4.0, 20.78], [2.68, 1.04, 21.55], [5.83, 5.75, 21.91], [6.03, 2.24, 22.36], [9.2, 7.01, 22.92], [3.04, 4.08, 23.65], [7.96, 4.32, 23.66], [3.79, 1.16, 24.41], [0.76, 1.51, 24.65], [6.42, 6.68, 25.05], [5.72, 3.31, 25.56], [7.67, 1.38, 37.54], [1.72, 3.42, 37.28], [1.72, 1.37, 35.41], [7.67, 3.42, 35.39], [7.67, 1.37, 33.3], [1.72, 3.42, 33.31], [1.72, 1.37, 31.26], [7.68, 3.42, 31.26], [7.69, 1.35, 29.18], [1.72, 3.4, 29.19], [1.72, 1.3, 27.11], [7.78, 3.4, 27.17], [3.7, 1.38, 37.54], [5.69, 3.42, 37.28], [5.69, 1.37, 35.41], [3.7, 3.42, 35.39], [3.71, 1.37, 33.3], [5.69, 3.42, 33.31], [5.69, 1.38, 31.26], [3.69, 3.42, 31.26], [3.7, 1.38, 29.17], [5.68, 3.43, 29.25], [5.68, 1.3, 27.15], [3.59, 3.39, 27.16], [3.7, 5.47, 37.54], [5.69, 7.51, 37.28], [5.69, 5.46, 35.41], [3.7, 7.51, 35.39], [3.71, 5.46, 33.3], [5.69, 7.51, 33.31], [5.69, 5.47, 31.26], [3.7, 7.51, 31.26], [3.66, 5.48, 29.18], [5.71, 7.5, 29.21], [5.68, 5.44, 27.25], [3.67, 7.49, 27.18], [7.67, 5.47, 37.54], [9.65, 7.51, 37.28], [9.65, 5.46, 35.41], [7.67, 7.51, 35.39], [7.67, 5.46, 33.3], [9.66, 7.51, 33.31], [9.65, 5.47, 31.27], [7.68, 7.51, 31.26], [7.7, 5.46, 29.18], [9.63, 7.54, 29.18], [9.65, 5.46, 27.14], [7.77, 7.5, 27.09]], "relaxed_positions_A": [[2.14, 4.34, 7.26], [0.48, 0.66, 7.37], [6.79, 5.59, 7.96], [3.99, 6.11, 8.79], [7.96, 3.01, 9.24], [4.83, 3.14, 9.48], [6.64, 0.24, 10.3], [9.76, 5.0, 10.75], [2.06, 1.43, 10.97], [5.28, 6.16, 11.52], [7.1, 3.23, 12.25], [3.97, 3.5, 12.44], [7.93, 0.37, 13.09], [4.81, 0.67, 13.28], [10.64, 5.92, 14.03], [1.86, 2.5, 14.47], [6.07, 7.15, 14.83], [5.23, 3.72, 15.26], [7.09, 0.8, 16.01], [3.97, 1.09, 16.2], [3.97, 6.14, 16.82], [8.78, 6.44, 17.01], [2.71, 3.51, 17.76], [1.86, 0.09, 18.2], [6.07, 4.73, 18.56], [5.23, 1.31, 18.99], [11.06, 6.57, 19.74], [7.93, 6.86, 19.93], [3.96, 3.7, 20.57], [8.79, 4.02, 20.76], [2.7, 1.06, 21.52], [5.83, 5.79, 21.87], [6.01, 2.29, 22.32], [9.18, 7.08, 22.89], [3.05, 4.13, 23.57], [7.96, 4.39, 23.65], [3.76, 1.21, 24.44], [0.76, 1.57, 24.55], [6.39, 6.73, 24.99], [5.73, 3.36, 25.48], [7.68, 1.37, 37.48], [1.73, 3.41, 37.22], [1.73, 1.37, 35.35], [7.68, 3.41, 35.33], [7.68, 1.37, 33.24], [1.73, 3.42, 33.25], [1.73, 1.37, 31.2], [7.68, 3.41, 31.19], [7.69, 1.35, 29.13], [1.73, 3.39, 29.13], [1.73, 1.32, 27.05], [7.77, 3.42, 27.11], [3.71, 1.37, 37.48], [5.69, 3.41, 37.22], [5.69, 1.37, 35.35], [3.71, 3.41, 35.33], [3.71, 1.37, 33.24], [5.69, 3.42, 33.25], [5.7, 1.36, 31.19], [3.71, 3.41, 31.2], [3.71, 1.37, 29.13], [5.69, 3.43, 29.17], [5.69, 1.3, 27.07], [3.62, 3.37, 27.1], [3.71, 5.46, 37.48], [5.69, 7.5, 37.22], [5.69, 5.46, 35.35], [3.71, 7.5, 35.33], [3.71, 5.46, 33.24], [5.69, 7.51, 33.25], [5.69, 5.47, 31.19], [3.71, 7.51, 31.2], [3.67, 5.48, 29.14], [5.71, 7.5, 29.13], [5.69, 5.45, 27.2], [3.68, 7.49, 27.13], [7.68, 5.46, 37.48], [9.66, 7.5, 37.22], [9.66, 5.46, 35.35], [7.68, 7.5, 35.33], [7.68, 5.46, 33.24], [9.66, 7.51, 33.25], [9.66, 5.46, 31.21], [7.68, 7.51, 31.2], [7.71, 5.46, 29.14], [9.64, 7.53, 29.11], [9.67, 5.46, 27.07], [7.8, 7.5, 27.01]], "largest_force_eV_per_A": 0.058}, "run_times": ["structure search with the learned potential PET-MAD and D3 (88 atoms): 156 s on 16 vCPUs (AMD EPYC).", "r²SCAN+rVV10 potentials and edges of a bulk crystal in our DFT code (8 atoms): 11 s on 16 vCPUs (Intel Xeon).", "HSE06 band edges of a bulk crystal in our DFT code (8 atoms): 16 s on 16 vCPUs (AMD EPYC).", "r²SCAN+rVV10 relaxation of a slab in our DFT code, 5 runs (40 to 88 atoms): 30 to 171 s each on 16 vCPUs (AMD EPYC, Intel Xeon).", "r²SCAN+rVV10 single point of a slab in our DFT code, 5 runs (40 to 88 atoms): 29 to 358 s each on 16 vCPUs (AMD EPYC)."]}